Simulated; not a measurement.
{"reaction": "TiI4 + GeH2 → Ti(GeH2I)I3", "what": "Insertion in the gas: GeH2 inserts into the Ti–I bond.", "about": "One reaction of two uncharged molecules in the gas. The first is a precursor for atomic layer or chemical vapour deposition, a fragment of one or the product of its earlier exchanges, and the other a co-reactant, etchant, by-product or radical that it may meet. Such reactions run where doses overlap, and are only analogues of those on a surface. The reaction was listed by rule, so the same pair may react faster in another way, and its molecules may never have been made. Each is taken as a monomer, though some, such as BH3 and many of Al's, dimerise. Formulas show which atoms are joined, and no multiple bonds.", "method": {"program": "PySCF 2.15.1, in Gaussian basis sets with density fitting. Elements beyond Kr have scalar-relativistic core potentials, and lighter ones no relativity.", "search": "The learned potential OrbMol-v2 searched each molecule's shapes, conformers and spins. It sought the path from random guesses with the bonds half made, and by drawing the free molecules together, and followed each saddle down on both sides. Isomers of one complex are taken to interconvert freely.", "structures": "The lowest few forms of each molecule and the lowest path's saddles were relaxed in ωB97X-D3(BJ), in def2-TZVP with def2-SVP on C and H. So were that path's intermediates, and the reactants' complex and the deepest one where the potential binds them by over 34 kJ/mol, in one whole spin. That functional also gave the harmonic vibrations (by finite differences), the dipoles, the Mayer bond orders and the Hirshfeld charges, whose free atoms are spherical, spin-restricted Hartree–Fock ones.", "energies": "Single points on those structures in def2-TZVPD, with no counterpoise correction. ωB97M-V is the main method, and each molecule has the spin that is lowest in it. Open shells are unrestricted, and so is a singlet saddle, pair's complex or molecule with a partly filled d shell, where ωB97X-D3(BJ) finds that lower. Those states were tested for stability only in that functional, from which the others start. The d⁰ molecules of Cr, Ru and Os were tested too, unless a doubt says otherwise, but are taken as open shells only where all four functionals prefer that by 8 kJ/mol or more, since exact exchange favours it. Other singlet molecules are restricted and untested. r²SCAN has no exact exchange, and usually puts barriers too low. Spin–orbit coupling is left out, but for the levels of free O, OH and halogen atoms, which are from separate first-order PBE0 runs in our DFT code.", "CCSD(T)": "On restricted Hartree–Fock orbitals with a frozen core, in def2-TZVPP, plus MP2's change on going to def2-QZVPP. It isn't extrapolated to a complete basis. Transition metals' outer s and p shells, and the d shells of Ga to Br and In to I, are correlated in these valence bases with no counterpoise correction, which overbinds their saddles and complexes (by up to 26 kJ/mol, or 39%, in a few tests in MP2).", "thermal_terms": "Ideal gases at 1 bar, of rigid rotors with unscaled harmonic vibrations, each in one conformer. The entropy of modes under about 100 cm⁻¹ is damped by Grimme's formula. All the methods share these terms.", "rates": "Transition-state theory from the free reactants over each saddle, with Eckart's tunnelling. That is in series with their meeting, as hard spheres 5 Å across, and with the products' parting, by detailed balance with such a meeting (or for a single product, with its falling apart at kT/h). They're forward rates, in the limit of high pressure, with any complex in a steady state. An error of 10 kJ/mol changes one eightfold at 300 °C. The shared entropies' error can be tenfold too, and isn't in the spread."}, "known_errors": ["Against measurements on small molecules, ωB97M-V missed three of our five marks. Its reaction enthalpies are off by 7 kJ/mol on average (8%) in 27 cases with no transition metal, which passed, and by 20 (24%) in 14 with one, which missed. Its 16 rates of abstraction are off threefold on average, which passed. Its 12 other rates are off twentyfold, and their changes between like cases by 106%, which missed. The worst are its only two of transition metals: Ti(NMe2)4 with NH3 is ten million times too slow, for no known reason, and Fe(CO)4 with H2, which changes spin, 20,000 times too fast. Its 20 activation energies are off by 7 kJ/mol (42%), which missed. In that order CCSD(T), which lacks that Ti case, is off by 6%, 16%, elevenfold, eightfold and 21%. Four more cases have no calculated rate. Nearly all the rates are of silanes and germanes, and none is of Mo, W, Ru, Rh or Ir, nor of an exchange between centres, a silylation, an addition to an oxo or a transfer of O.", "In 47 random cases with a rate, most of them small, a separate search from other random starts gave one over ten times higher in 1 (2%), by 300,000 times, and over ten times lower in 2.", "DFT refines only the potential's lowest saddle for a stage, unless that fails. "], "molecules": {"TiI4": {"spin": "singlet", "reacting_bonds": ["Ti–I 2.49 Å, order 1.33"], "dipole_D": 0.0, "symmetry_number": 12}, "GeH2": {"spin": "singlet", "dipole_D": 0.05, "symmetry_number": 2}, "Ti(GeH2I)I3": {"spin": "singlet", "reacting_bonds": ["Ti–Ge 2.52 Å, order 0.91", "Ge–I 2.50 Å, order 1.02"], "dipole_D": 1.73, "symmetry_number": 1}}, "the_parted_bond_in_the_product": "Ti–I 3.95 Å, order 0.08", "reaction_enthalpy_at_298_K_kJ_mol": {"ωB97M-V": -119.7, "PBE0-D3(BJ)": -127.5, "r²SCAN-D4": -117.9, "CCSD(T)": -112.4, "range": "15.1 kJ/mol, 13% of their mean size", "signs": "agree"}, "of_which_zero_point_kJ_mol": 13.3, "reaction_entropy_at_298_K_J_mol_K": -141.0, "ωB97M-V_reaction_free_energy_at_1_bar_kJ_mol": {"100 °C": -66.4, "200 °C": -51.3, "300 °C": -36.2, "400 °C": -21.1}, "paths": [{"whole_spin": "singlet", "tries": 64, "path": "The lowest found. A lower one may exist.", "stages": [{"no_barrier": "On the potential the free reactants can fall together into an intermediate with both the old and the new bonds with no barrier. ωB97X-D3(BJ) single points at 22 places on that approach, from +2 to -178 kJ/mol over those molecules in their lowest spins, show none over 4 kJ/mol, though one between two of them wouldn't show, and that functional and basis tend to bind more than ωB97M-V does."}, {"saddle_between": "an intermediate with both the old and the new bonds and the product, by descents in DFT", "imaginary_mode_cm-1": "39i", "enthalpy_over_the_free_reactants_at_298_K_kJ_mol": {"ωB97M-V": -120.5, "PBE0-D3(BJ)": -129.4, "r²SCAN-D4": -120.2, "CCSD(T)": -113.6, "range": "15.8 kJ/mol, 13% of their mean size", "signs": "agree"}, "of_which_zero_point_kJ_mol": 12.9, "entropy_at_298_K_J_mol_K": -157.6, "parting": ["Ti–I 3.72 Å, order 0.13"], "forming": ["Ti–Ge 2.51 Å, order 0.92", "Ge–I 2.51 Å, order 0.99"], "charge_on_the_first_reactants_atoms_e": -0.07, "structure_Å": "Ti 0.00 0.00 0.00; I 0.64 1.08 2.15; I -2.99 -1.95 -1.04; I 1.19 -2.16 -0.43; I -0.83 1.61 -1.72; Ge -2.15 -0.79 1.02; H -3.18 0.29 1.39; H -2.04 -1.84 2.13"}], "lowest_complexes_found": [{"what": "an intermediate with both the old and the new bonds", "enthalpy_over_the_free_reactants_at_298_K_kJ_mol": {"ωB97M-V": -125.6, "PBE0-D3(BJ)": -137.0, "r²SCAN-D4": -121.1, "range": "15.9 kJ/mol, 12% of their mean size", "signs": "agree"}, "entropy_at_298_K_J_mol_K": -149.1, "parting": ["Ti–I 2.69 Å, order 0.84"], "forming": ["Ti–Ge 2.44 Å, order 0.82", "Ge–I 2.75 Å, order 0.48"], "other_bonds_between_the_two": ["I–Ge 2.76 Å, order 0.47"], "charge_on_the_first_reactants_atoms_e": -0.15}, {"what": "the reactants' complex", "enthalpy_over_the_free_reactants_at_298_K_kJ_mol": {"ωB97M-V": -81.1, "PBE0-D3(BJ)": -102.1, "r²SCAN-D4": -94.6, "range": "21.0 kJ/mol, 23% of their mean size", "signs": "agree"}, "entropy_at_298_K_J_mol_K": -137.8, "parting": ["Ti–I 2.65 Å, order 0.86"], "forming": ["Ti–Ge 3.17 Å, order 0.30", "Ge–I 2.68 Å, order 0.64"], "other_bonds_between_the_two": ["Ti–H 1.89 Å, order 0.38"], "charge_on_the_first_reactants_atoms_e": 0.04}]}], "rates": {"°C": [100, 200, 300, 400], "log10_rate_constant_cm3_per_molecule_and_s": {"ωB97M-V": [-9.6, -9.5, -9.5, -9.4], "PBE0-D3(BJ)": [-9.6, -9.5, -9.5, -9.4], "r²SCAN-D4": [-9.6, -9.5, -9.5, -9.4], "CCSD(T)": [-9.6, -9.5, -9.5, -9.4], "range": [0.0, 0.0, 0.0, 0.0]}, "ωB97M-V_log10_chance_per_collision": [0.0, 0.0, 0.0, 0.0], "ωB97M-V_limited_at_300_°C_by": "the reactants' meeting, so this is only a ceiling, and the need to line up can make the real rate far lower", "ωB97M-V_tunnelling_factor_at_the_highest_saddle": [1.0, 1.0, 1.0, 1.0]}, "doubts": ["A single product has to lose its energy in collisions, so at a reactor's low pressure the rate can be far lower, or the product may fall apart in another way.", "Some of these results are doubtful; see the notes after them."], "notes_on_the_results": {"doubts": ["TiI4 didn't converge in PW6B95-D3(BJ).", "In ωB97X-D3(BJ) Ti(GeH2I)I3 has a singlet form at least 33 kJ/mol lower, in which a new Ge–I bond has formed, so it may not last.", "Its highest saddle lies below the free reactants in electronic energy, where transition-state theory overstates the rate."]}, "run_times": ["search over shapes, conformers and spins, with the learned potential OrbMol-v2, 3 runs (3 to 8 atoms): 9 to 24 s each on 4 vCPUs (AMD EPYC, Intel Xeon).", "ωB97X-D3(BJ) relaxations and vibrations, and single points in four functionals, in PySCF, 2 runs (5 to 8 atoms): 1,523 to 3,855 s each on 8 vCPUs (AMD EPYC, Intel Xeon).", "ωB97X-D3(BJ) relaxations and vibrations, and single points in four functionals, in PySCF (3 atoms): 19 s on 4 vCPUs (AMD EPYC).", "search for a reaction's path, with the learned potential OrbMol-v2 (8 atoms): 158 s on 16 vCPUs (AMD EPYC).", "ωB97X-D3(BJ) single points along a path, in PySCF (8 atoms): 1,135 s on 8 vCPUs (AMD EPYC).", "ωB97X-D3(BJ) saddle search and vibrations, and single points in four functionals, in PySCF (8 atoms): 7,412 s on 8 vCPUs (AMD EPYC).", "ωB97X-D3(BJ) relaxation of a complex, its vibrations, and single points in four functionals, in PySCF, 2 runs (8 atoms): 1,714 to 1,847 s each on 8 vCPUs (AMD EPYC).", "CCSD(T) in a triple-zeta basis, and MP2 in that and a quadruple-zeta one, in PySCF, 2 runs (8 atoms): 4,928 to 6,261 s each on 32 vCPUs (AMD EPYC).", "CCSD(T) in a triple-zeta basis, and MP2 in that and a quadruple-zeta one, in PySCF (5 atoms): 2,501 s on 16 vCPUs (AMD EPYC).", "CCSD(T) in a triple-zeta basis, and MP2 in that and a quadruple-zeta one, in PySCF (3 atoms): 7 s on 4 vCPUs (AMD EPYC)."]}